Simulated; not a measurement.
{"subject": "Diffusion of B as an interstitial along the (114)[1-10] symmetric tilt boundary of MoSi2 (C11b)", "series": ["Interstitials diffusing along the (114)[1-10] symmetric tilt boundary of MoSi2 (C11b), in which the moving element changes", "Diffusion of B as an interstitial along grain boundaries of MoSi2 (C11b), in which the boundary changes"], "method": "Plane-wave PAW r²SCAN, at a cutoff of 450 eV, with no spin–orbit coupling, zero-point energy, tunnelling or entropy. The periodic cell has 144 sites and one defect, 9.1 Å from its images. Its size is fixed, as are the atoms at its second boundary, 12.0 Å away. The perfect crystal's cell has 81 sites, and meshes that are about as dense. The perfect crystal's lowest form was also relaxed in r²SCAN in a cell of 432 sites. That changes its lowest energy by -0.38 eV in r²SCAN, -0.33 eV in PBEsol and -0.31 eV in RPBE, and the segregation energies count from there. The perfect crystal's barriers are still the smaller cell's. A learned potential proposed the defect's forms and the hops between them, some of several atoms at once, within about 4.5 Å of the boundary. An optimiser of ours then relaxed on r²SCAN's forces the forms that might be lowest, and the forms and saddles of the lowest routes, aiming at 0.03 eV/Å, on 4 k-points and with a Gaussian smearing of 0.25 eV. Those runs had no spin. Hops in which atoms pass from site to site in a ring round the cell, or that take an antisite about half its width from the rest of the defect, were left out. Each relaxed hop was traced from end to end, in steps that move no atom by more than about 1 Å, so a short one may have no points but its ends and its top. No frequencies were calculated. Each energy is a single point on 29 k-points, with a search for lower electronic states, extrapolated from a smearing of 0.15 eV. There the program solves a few k-points and interpolates to the rest, and the search's trials take a coarser mesh. The other methods are such single points on r²SCAN's deciding structures, on 29 k-points, scaled to their own volume of MoSi2: PBEsol (300 eV, lengths × 0.9978) and RPBE (300 eV, lengths × 1.0101). Lengths, charges and moments are r²SCAN's. A route is a chain of hops that carries B on without end, at least partly along the named direction, and its migration barrier is its highest point over that defect's lowest form. Each migration barrier counts from the lowest state in its own cell, so where the boundary binds the mover it can have a higher one than the crystal and still carry more.", "known_errors": "In random cases without a gap, a second search, twice as hard and on another potential, changed the easiest direction's value by 0.03 eV on average (2% of the mean value), and by over 0.1 eV in 4 of 32, and the other direction's by 0.02 eV on average (1% of the mean value), and by over 0.1 eV in 3 of 32. In tests, mostly of metals' grain boundaries, a new search in a cell of about twice the area changed the easiest direction's value by 0.15 eV on average (8% of the mean value), and by over 0.1 eV in 7 of 12, and the other direction's by 0.13 eV on average (6% of the mean value), and by over 0.1 eV in 3 of 11. One ordered boundary or interface at 0 K isn't a real one, which is more disordered and has many routes. In MoSi2 and WSi2 a defect's energy can converge slowly with the cell's size. So a weak binding's sign may differ at a lower coverage. ", "lab_check": "Too few measurements could be compared to pass or fail our migration barriers in conducting compounds. The mean error of r²SCAN was 1.56 eV for 3 loosely measured activation energies of guests in films of TiN (205% of their size, with all of ours too high). Such measurements disagree widely, and a film may have open gaps between its grains.", "clean_boundary": {"method": "r²SCAN", "crystal": "C11b", "disorientation_deg": 81.73, "energy_J_m2": 1.927, "excess_volume_A": 0.18, "work_of_separation_J_m2": 3.55, "roomiest_hole_radius_A": 2.0, "roomiest_hole_radius_in_the_bulk_A": 1.73, "repeat_in_coincidence_cells": 1, "found_by": "A search of 1,201 trials on interatomic potentials, ranked by the learned PET-MAD, varied the grains' slide, the boundary's number of atoms and its repeat, at the crystal's composition. r²SCAN relaxed the lowest candidates, and this is the lowest of those that ended soundly, or the simplest that ties with it."}, "doubts": ["Some of these results are doubtful; see the notes after them."], "in_the_perfect_crystal": [{"defect": "B as an interstitial", "searched": {"PET-MAD": {"starts": 30, "forms": 3, "paths": 15}, "r²SCAN": {"forms": 2, "paths": 1, "further_tops_looked_at": 1}}, "forms": [{"form": "A", "B": {"neighbours_A": {"Si": [1.99, 1.99, 1.99, 1.99], "Mo": [2.48, 2.49, 2.49, 2.49]}, "next_atom_beyond_those_A": 3.63, "Voronoi_volume_A3": 8.9, "Bader_charge_e": -2.36}, "over_the_lowest_form_eV": {"r²SCAN": 0.0}}, {"form": "B", "B": {"neighbours_A": {"Mo": [1.91, 1.91], "Si": [2.11, 2.11, 2.11, 2.11]}, "next_atom_beyond_those_A": 3.11, "Voronoi_volume_A3": 8.6, "Bader_charge_e": -1.7}, "over_the_lowest_form_eV": {"r²SCAN": 1.64}}], "main_hops": [{"hop": 1, "between_forms": ["A", "B"], "atoms_that_move_A": [["B", 1.95]], "B_at_the_top": {"neighbours_A": {"Si": [1.96, 1.96, 2.49, 2.5, 2.53, 2.54], "Mo": [2.02, 2.02]}, "next_atom_beyond_those_A": 3.51, "Voronoi_volume_A3": 9.0, "Bader_charge_e": -1.57}, "top_over_its_two_ends_eV": {"r²SCAN": [2.15, 0.51]}, "top_over_the_lowest_form_eV": {"r²SCAN": 2.15}}], "lowest_route_in_any_direction": {"hops_in_a_repeat": 4, "repeat_A": 7.82, "highest_hop": 1, "migration_barrier_eV": {"r²SCAN": 2.15, "PBEsol": 1.95, "RPBE": 1.8}}}], "at_the_boundary": [{"defect": "B as an interstitial", "searched": {"PET-MAD": {"starts": 175, "forms": 54, "paths": 1453}, "r²SCAN": {"forms": 16, "paths": 14, "further_tops_looked_at": 52}}, "forms": [{"form": "A", "B": {"height_A": 0.67, "neighbours_A": {"Si": [1.97, 2.08, 2.08], "Mo": [2.26, 2.27, 2.35]}, "next_atom_beyond_those_A": 2.66, "Voronoi_volume_A3": 10.3, "Bader_charge_e": -1.65}, "over_the_lowest_form_eV": {"r²SCAN": 0.0}}, {"form": "B", "B": {"height_A": 0.41, "neighbours_A": {"Si": [2.0, 2.04, 2.12, 2.34, 2.5], "Mo": [2.31, 2.34]}, "next_atom_beyond_those_A": 2.64, "Voronoi_volume_A3": 9.9, "Bader_charge_e": -1.75}, "over_the_lowest_form_eV": {"r²SCAN": 0.3}}, {"form": "C", "B": {"height_A": 1.86, "neighbours_A": {"Si": [2.0, 2.0, 2.01, 2.04], "Mo": [2.44, 2.44, 2.46, 2.47]}, "next_atom_beyond_those_A": 3.07, "Voronoi_volume_A3": 8.9, "Bader_charge_e": -2.17}, "over_the_lowest_form_eV": {"r²SCAN": 0.75}}, {"form": "D", "B": {"height_A": 1.6, "neighbours_A": {"Si": [1.97, 2.08, 2.15], "Mo": [2.26, 2.34, 2.35, 2.56]}, "next_atom_beyond_those_A": 2.96, "Voronoi_volume_A3": 10.4, "Bader_charge_e": -1.57}, "antisites": ["B on Si"], "atoms_between_sites": ["Si", "Si", "Si"], "host_atoms_well_off_their_sites": 3, "over_the_lowest_form_eV": {"r²SCAN": 0.93}}, {"form": "E", "B": {"height_A": 0.49, "neighbours_A": {"Si": [2.17, 2.19, 2.2, 2.28], "Mo": [2.33, 2.34, 2.38]}, "next_atom_beyond_those_A": 3.0, "Voronoi_volume_A3": 10.9}, "atoms_between_sites": ["B", "Si", "Si", "Si", "Si"], "host_atoms_well_off_their_sites": 4, "over_the_lowest_form_eV": {"r²SCAN": 1.01}}, {"form": "F", "B": {"height_A": 1.4, "neighbours_A": {"Si": [1.99, 2.03, 2.06, 2.32], "Mo": [2.36, 2.39, 2.54]}, "next_atom_beyond_those_A": 2.98, "Voronoi_volume_A3": 10.2, "Bader_charge_e": -1.75}, "atoms_between_sites": ["B", "Si"], "host_atoms_well_off_their_sites": 1, "over_the_lowest_form_eV": {"r²SCAN": 1.03}}, {"form": "G", "B": {"height_A": 1.46, "neighbours_A": {"Si": [2.06, 2.12, 2.14], "Mo": [2.3, 2.4, 2.41, 2.44]}, "next_atom_beyond_those_A": 3.05, "Voronoi_volume_A3": 10.9, "Bader_charge_e": -1.34}, "antisites": ["B on Si"], "atoms_between_sites": ["Si", "Si"], "host_atoms_well_off_their_sites": 2, "over_the_lowest_form_eV": {"r²SCAN": 1.13}}, {"form": "H", "B": {"height_A": 1.38, "neighbours_A": {"Si": [1.99, 2.01, 2.04, 2.35], "Mo": [2.29, 2.35]}, "next_atom_beyond_those_A": 2.73, "Voronoi_volume_A3": 10.6}, "atoms_between_sites": ["B", "Si", "Si", "Si", "Si"], "host_atoms_well_off_their_sites": 4, "over_the_lowest_form_eV": {"r²SCAN": 1.16}}, {"form": "I", "B": {"height_A": 1.6, "neighbours_A": {"Si": [1.97, 2.08, 2.1], "Mo": [2.26, 2.27, 2.33]}, "next_atom_beyond_those_A": 2.69, "Voronoi_volume_A3": 10.3}, "antisites": ["B on Si"], "atoms_between_sites": ["Si", "Si", "Si", "Si"], "host_atoms_well_off_their_sites": 4, "over_the_lowest_form_eV": {"r²SCAN": 1.19}}, {"form": "J", "B": {"height_A": 0.07, "neighbours_A": {"Si": [2.07, 2.1, 2.53], "Mo": [2.11, 2.24, 2.29, 2.43]}, "next_atom_beyond_those_A": 3.13, "Voronoi_volume_A3": 10.6, "Bader_charge_e": -1.18}, "atoms_between_sites": ["B", "Si"], "host_atoms_well_off_their_sites": 1, "over_the_lowest_form_eV": {"r²SCAN": 1.26}}], "main_hops": [{"hop": 1, "between_forms": ["A", "B"], "atoms_that_move_A": [["B", 1.59]], "B_at_the_top": {"height_A": 0.59, "neighbours_A": {"Si": [1.97, 2.13, 2.14, 2.41], "Mo": [2.12, 2.21]}, "next_atom_beyond_those_A": 2.75, "Voronoi_volume_A3": 10.3, "Bader_charge_e": -1.51}, "top_over_its_two_ends_eV": {"r²SCAN": [0.37, 0.07]}, "top_over_the_lowest_form_eV": {"r²SCAN": 0.37}}, {"hop": 2, "between_forms": ["G", "F"], "atoms_that_move_A": [["B", 1.8], ["Si", 1.7], ["Si", 1.53]], "B_at_the_top": {"height_A": 1.53, "neighbours_A": {"Si": [1.99, 2.14, 2.32], "Mo": [2.14, 2.26]}, "next_atom_beyond_those_A": 2.65, "Voronoi_volume_A3": 11.3, "Bader_charge_e": -1.08}, "top_over_its_two_ends_eV": {"r²SCAN": [0.17, 0.27]}, "top_over_the_lowest_form_eV": {"r²SCAN": 1.3}}, {"hop": 3, "between_forms": ["I", "D"], "atoms_that_move_A": [["Si", 1.34]], "Si_at_the_top": {"height_A": 1.19, "neighbours_A": {"Si": [2.16, 2.42, 2.52, 2.57], "Mo": [2.36, 2.48]}, "next_atom_beyond_those_A": 2.86, "Voronoi_volume_A3": 13.4}, "top_over_its_two_ends_eV": {"r²SCAN": [0.14, 0.4]}, "top_over_the_lowest_form_eV": {"r²SCAN": 1.32}}, {"hop": 4, "between_forms": ["A", "J"], "atoms_that_move_A": [["B", 2.73], ["Si", 0.95]], "B_at_the_top": {"height_A": 0.09, "neighbours_A": {"Si": [2.02, 2.15, 2.43], "Mo": [2.08, 2.16, 2.24]}, "next_atom_beyond_those_A": 2.67, "Voronoi_volume_A3": 10.2, "Bader_charge_e": -1.14}, "top_over_its_two_ends_eV": {"r²SCAN": [1.33, 0.06]}, "top_over_the_lowest_form_eV": {"r²SCAN": 1.33}}, {"hop": 5, "between_forms": ["H", "I"], "atoms_that_move_A": [["B", 1.63]], "B_at_the_top": {"height_A": 1.58, "neighbours_A": {"Si": [1.95, 2.08, 2.23], "Mo": [2.09, 2.22]}, "next_atom_beyond_those_A": 2.55, "Voronoi_volume_A3": 10.5}, "top_over_its_two_ends_eV": {"r²SCAN": [0.25, 0.22]}, "top_over_the_lowest_form_eV": {"r²SCAN": 1.4}}, {"hop": 6, "between_forms": ["H", "E"], "atoms_that_move_A": [["B", 1.76]], "B_at_the_top": {"height_A": 0.86, "neighbours_A": {"Si": [1.99, 2.01]}, "next_atom_beyond_those_A": 2.28, "Voronoi_volume_A3": 11.2}, "top_over_its_two_ends_eV": {"r²SCAN": [0.48, 0.62]}, "top_over_the_lowest_form_eV": {"r²SCAN": 1.64}}, {"hop": 7, "between_forms": ["C", "J"], "atoms_that_move_A": [["B", 2.7], ["Si", 0.83]], "B_at_the_top": {"height_A": 0.43, "neighbours_A": {"Si": [2.01, 2.22, 2.63], "Mo": [2.11, 2.26, 2.41]}, "next_atom_beyond_those_A": 2.93, "Voronoi_volume_A3": 11.4, "Bader_charge_e": -0.93}, "top_over_its_two_ends_eV": {"r²SCAN": [0.96, 0.44]}, "top_over_the_lowest_form_eV": {"r²SCAN": 1.7}}, {"hop": 8, "between_forms": ["C", "B"], "atoms_that_move_A": [["B", 3.18]], "B_at_the_top": {"height_A": 0.86, "neighbours_A": {"Si": [1.97, 2.04, 2.18, 2.49], "Mo": [2.15, 2.26]}, "next_atom_beyond_those_A": 2.65, "Voronoi_volume_A3": 10.5, "Bader_charge_e": -1.44}, "top_over_its_two_ends_eV": {"r²SCAN": [1.26, 1.71]}, "top_over_the_lowest_form_eV": {"r²SCAN": 2.0}}], "lowest_route_along_[1-10]": {"hops_in_a_repeat": 9, "repeat_A": {"[1-10]": 4.53, "[22-1]": 0.0}, "highest_hop": 6, "migration_barrier_eV": {"r²SCAN": 1.64, "PBEsol": 1.63, "RPBE": 1.53}}, "lowest_route_along_[22-1]": {"hops_in_a_repeat": 4, "repeat_A": {"[1-10]": 2.26, "[22-1]": 5.98}, "highest_hop": 8, "migration_barrier_eV": {"r²SCAN": 2.0, "PBEsol": 1.9, "RPBE": 1.75}}}], "result": {"in the perfect crystal": {"migration_barrier_eV": {"r²SCAN": 2.15, "PBEsol": 1.95, "RPBE": 1.8}}, "along [1-10]": {"migration_barrier_eV": {"r²SCAN": 1.64, "PBEsol": 1.63, "RPBE": 1.53}}, "along [22-1]": {"migration_barrier_eV": {"r²SCAN": 2.0, "PBEsol": 1.9, "RPBE": 1.75}}, "segregation_energy_eV_negative_if_bound": {"r²SCAN": -1.36, "PBEsol": -1.47, "RPBE": -1.38}, "easiest_top_over_the_lowest_state_in_the_perfect_crystal_eV": {"r²SCAN": 0.28, "PBEsol": 0.16, "RPBE": 0.15}, "easiest_direction_less_the_perfect_crystal_eV": {"r²SCAN": -0.52, "PBEsol": -0.32, "RPBE": -0.27}, "agreement": "The methods agree on the sign. In r²SCAN, PBEsol and RPBE the migration barrier is lower along the boundary. They span 0.25 eV, or 48% of the largest.", "with_the_segregation_energy_counted": {"about": "That difference plus the segregation energy is the change in the activation energy of the flux that this defect carries, while it's dilute and in equilibrium with the perfect crystal. A strongly bound one soon fills its sites, and then gains less. Another defect may carry more.", "easiest_direction_less_the_perfect_crystal_eV": {"r²SCAN": -1.87, "PBEsol": -1.79, "RPBE": -1.64}, "agreement": "The methods agree on the sign. In r²SCAN, PBEsol and RPBE that flux has a lower activation energy along the boundary. They span 0.23 eV, or 12% of the largest."}, "log10_rates": {"about": "The common logarithm of (kT/h) exp(−E/kT), per second, with that migration barrier as E. The prefactor is assumed, and entropies and correlation are left out, so it may be off by a few powers of ten. It's for a defect that is already there.", "at_100_C": {"easiest direction": {"r²SCAN": -9.3, "PBEsol": -9.1, "RPBE": -7.8, "spread": 1.5}, "perfect crystal": {"r²SCAN": -16.1, "PBEsol": -13.4, "RPBE": -11.4, "spread": 4.7}}, "at_400_C": {"easiest direction": {"r²SCAN": 0.9, "PBEsol": 0.9, "RPBE": 1.7, "spread": 0.8}, "perfect crystal": {"r²SCAN": -2.9, "PBEsol": -1.5, "RPBE": -0.3, "spread": 2.6}}}}, "structures": {"of": "B as an interstitial, at the boundary, relaxed in r²SCAN", "cell_A": [[6.792, -5.9819, 0.0], [6.792, 5.9819, 0.0], [0.0, 0.0, 24.0344]], "boundary_at_z_A": 12.02, "symbols": "Si Mo Si Si Si Si Mo Si Si Mo Si Si Si Si Mo Si Si Mo Si Si Si Si Mo Si Mo Si Si Mo Si Si Mo Si Si Mo Si Si Mo Si Si Mo Si Si Mo Si Si Mo Si Si Mo Si Si Mo Si Si Mo Si Si Mo Si Si Mo Si Si Mo Mo Si Si Mo Si Si Mo Si Si Mo Si Si Mo Si Si Mo Si Si Mo Si Si Mo Si Si Mo Si Si Mo Si Si Mo Si Si Mo Si Si Mo Si Si Mo Mo Si Si Mo Si Si Mo Si Si Mo Si Si Mo Si Si Mo Si Si Mo Si Si Mo Si Si Mo Si Si Mo Si Si Mo Si Si Mo Si Si Mo Si Si Mo B", "lowest_form_A": [[0.8, 2.63, 0.24], [0.06, 5.03, 0.49], [2.66, 1.52, 0.98], [2.45, 4.25, 1.65], [2.05, 0.12, 22.04], [-0.24, 3.44, 22.35], [-0.24, 0.86, 22.92], [2.27, 4.42, 23.31], [5.33, 2.63, 0.24], [4.58, 5.03, 0.49], [7.18, 1.52, 0.98], [6.98, 4.25, 1.65], [6.58, 0.12, 22.04], [4.29, 3.44, 22.35], [4.29, 0.86, 22.92], [6.79, 4.42, 23.31], [9.86, 2.63, 0.24], [9.11, 5.03, 0.49], [11.71, 1.52, 0.98], [11.51, 4.25, 1.65], [11.11, 0.12, 22.04], [8.82, 3.44, 22.35], [8.82, 0.86, 22.92], [11.32, 4.42, 23.31], [0.25, 0.78, 2.06], [0.18, 3.35, 2.55], [0.23, 5.93, 3.0], [2.48, 2.51, 3.51], [2.48, 5.08, 4.04], [0.21, 1.65, 4.47], [0.22, 4.21, 4.98], [2.48, 0.79, 5.5], [2.49, 3.36, 5.96], [-2.04, 5.93, 6.46], [0.22, 2.49, 6.95], [0.23, 5.08, 7.42], [2.48, 1.65, 7.95], [2.49, 4.22, 8.44], [0.23, 0.79, 8.9], [0.21, 3.37, 9.39], [0.25, 5.96, 9.87], [2.5, 2.53, 10.35], [2.44, 5.1, 10.86], [0.04, 1.58, 11.28], [1.66, 3.41, 12.4], [2.17, 0.99, 12.54], [-0.4, 4.42, 13.22], [-0.18, 1.69, 13.69], [2.02, 5.2, 14.16], [2.1, 2.62, 14.63], [2.02, 0.04, 15.04], [-0.22, 3.47, 15.54], [-0.22, 0.9, 16.08], [2.06, 4.33, 16.55], [2.04, 1.77, 17.03], [-0.22, 5.19, 17.54], [-0.21, 2.61, 18.02], [4.31, 0.05, 18.49], [2.05, 3.46, 19.04], [2.05, 0.9, 19.5], [-0.21, 4.34, 19.99], [-0.21, 1.74, 20.5], [2.05, 5.2, 20.94], [2.06, 2.63, 21.43], [4.78, 0.78, 2.06], [4.71, 3.35, 2.55], [4.75, 5.93, 3.0], [7.0, 2.51, 3.51], [7.01, 5.08, 4.04], [4.74, 1.65, 4.48], [4.75, 4.21, 4.99], [7.01, 0.79, 5.49], [7.01, 3.36, 5.96], [2.49, 5.93, 6.46], [4.75, 2.52, 6.99], [4.75, 5.08, 7.46], [7.02, 1.66, 7.94], [7.01, 4.24, 8.46], [4.74, 0.78, 8.89], [4.73, 3.35, 9.41], [4.77, 5.86, 10.01], [7.06, 2.56, 10.33], [7.05, 5.11, 10.9], [4.53, 1.52, 11.29], [5.98, 3.33, 12.26], [6.75, 0.9, 12.49], [4.15, 4.48, 13.03], [4.32, 1.72, 13.68], [6.54, 5.19, 14.09], [6.61, 2.63, 14.57], [6.57, 0.07, 15.06], [4.32, 3.47, 15.55], [4.31, 0.9, 16.08], [6.58, 4.33, 16.52], [6.57, 1.77, 17.02], [4.32, 5.19, 17.54], [4.32, 2.62, 18.01], [8.84, 0.06, 18.5], [6.58, 3.47, 19.03], [6.58, 0.9, 19.5], [4.32, 4.34, 19.99], [4.32, 1.74, 20.5], [6.58, 5.2, 20.94], [6.59, 2.63, 21.43], [9.31, 0.78, 2.06], [9.23, 3.35, 2.55], [9.28, 5.93, 3.0], [11.53, 2.51, 3.5], [11.54, 5.08, 4.04], [9.27, 1.65, 4.48], [9.28, 4.21, 4.99], [11.54, 0.78, 5.49], [11.54, 3.36, 5.96], [7.02, 5.93, 6.46], [9.28, 2.52, 6.99], [9.28, 5.09, 7.46], [11.55, 1.64, 7.94], [11.54, 4.23, 8.43], [9.3, 0.8, 8.89], [9.28, 3.36, 9.4], [9.28, 5.87, 10.03], [11.56, 2.5, 10.32], [11.67, 5.08, 10.85], [9.1, 1.58, 11.29], [10.56, 3.38, 12.26], [11.31, 0.96, 12.48], [8.67, 4.45, 13.01], [8.87, 1.7, 13.68], [11.06, 5.19, 14.1], [11.13, 2.62, 14.58], [11.11, 0.05, 15.04], [8.84, 3.48, 15.53], [8.84, 0.91, 16.09], [11.1, 4.33, 16.52], [11.11, 1.77, 17.02], [8.84, 5.19, 17.54], [8.84, 2.62, 18.0], [13.37, 0.05, 18.5], [11.1, 3.47, 19.03], [11.1, 0.9, 19.5], [8.85, 4.34, 19.98], [8.85, 1.75, 20.5], [11.1, 5.2, 20.94], [11.12, 2.63, 21.43], [0.23, 4.5, 11.35]], "top_of_the_easiest_route_A": [[0.8, 2.63, 0.24], [0.06, 5.03, 0.49], [2.66, 1.52, 0.98], [2.45, 4.25, 1.65], [2.05, 0.12, 22.04], [-0.24, 3.44, 22.35], [-0.24, 0.86, 22.92], [2.27, 4.42, 23.31], [5.33, 2.63, 0.24], [4.58, 5.03, 0.49], [7.18, 1.52, 0.98], [6.98, 4.25, 1.65], [6.58, 0.12, 22.04], [4.29, 3.44, 22.35], [4.29, 0.86, 22.92], [6.79, 4.42, 23.31], [9.86, 2.63, 0.24], [9.11, 5.03, 0.49], [11.71, 1.52, 0.98], [11.51, 4.25, 1.65], [11.11, 0.12, 22.04], [8.82, 3.44, 22.35], [8.82, 0.86, 22.92], [11.32, 4.42, 23.31], [0.26, 0.79, 2.06], [0.18, 3.36, 2.55], [0.24, 5.95, 3.0], [2.49, 2.53, 3.51], [2.5, 5.11, 4.04], [0.23, 1.68, 4.48], [0.24, 4.25, 4.99], [2.5, 0.82, 5.5], [2.5, 3.4, 5.95], [-2.03, 5.97, 6.47], [0.24, 2.55, 6.96], [0.24, 5.14, 7.43], [2.5, 1.7, 7.94], [2.52, 4.28, 8.43], [0.27, 0.84, 8.91], [0.26, 3.45, 9.42], [0.24, 6.02, 9.92], [2.48, 2.56, 10.35], [2.61, 5.12, 10.83], [0.23, 1.73, 11.32], [0.43, 4.51, 11.86], [2.4, 0.99, 12.44], [-1.13, 3.41, 13.04], [0.06, 1.47, 13.72], [2.02, 5.16, 14.08], [2.03, 2.62, 14.65], [2.02, -0.01, 15.06], [-0.23, 3.4, 15.53], [-0.27, 0.83, 16.09], [2.05, 4.3, 16.52], [2.03, 1.72, 17.03], [-0.22, 5.16, 17.52], [-0.23, 2.58, 18.0], [4.3, 0.02, 18.5], [2.04, 3.44, 19.03], [2.04, 0.87, 19.5], [-0.22, 4.32, 19.98], [-0.22, 1.73, 20.5], [2.04, 5.18, 20.93], [2.06, 2.62, 21.44], [4.79, 0.79, 2.06], [4.71, 3.36, 2.55], [4.76, 5.95, 3.0], [7.01, 2.53, 3.51], [7.02, 5.11, 4.04], [4.75, 1.68, 4.48], [4.76, 4.24, 4.98], [7.03, 0.84, 5.51], [7.03, 3.4, 5.97], [2.51, 5.97, 6.46], [4.77, 2.56, 6.98], [4.78, 5.13, 7.43], [7.03, 1.71, 7.96], [7.04, 4.28, 8.49], [4.76, 0.86, 8.89], [4.76, 3.43, 9.4], [4.81, 5.99, 9.89], [6.97, 2.7, 10.53], [7.01, 5.22, 10.9], [4.68, 1.67, 11.26], [4.86, 4.55, 11.94], [6.74, 1.01, 12.51], [2.87, 3.39, 12.63], [4.44, 1.62, 13.73], [6.48, 5.08, 14.14], [6.68, 2.56, 14.63], [6.57, -0.05, 14.96], [4.31, 3.41, 15.58], [4.32, 0.85, 16.09], [6.55, 4.28, 16.55], [6.58, 1.72, 17.02], [4.3, 5.16, 17.53], [4.31, 2.59, 17.99], [8.83, 0.02, 18.5], [6.57, 3.43, 19.04], [6.57, 0.87, 19.5], [4.31, 4.32, 19.99], [4.31, 1.73, 20.5], [6.57, 5.18, 20.94], [6.59, 2.62, 21.44], [9.32, 0.8, 2.06], [9.24, 3.36, 2.55], [9.29, 5.95, 3.0], [11.54, 2.53, 3.51], [11.55, 5.11, 4.04], [9.28, 1.68, 4.48], [9.29, 4.24, 5.0], [11.56, 0.82, 5.48], [11.56, 3.4, 5.96], [7.03, 5.97, 6.47], [9.29, 2.56, 7.0], [9.29, 5.13, 7.47], [11.57, 1.71, 7.93], [11.55, 4.29, 8.45], [9.31, 0.85, 8.88], [9.29, 3.41, 9.46], [9.31, 5.94, 10.02], [11.66, 2.55, 10.29], [11.63, 5.16, 10.87], [9.02, 1.53, 11.27], [10.24, 3.43, 11.96], [11.38, 1.05, 12.45], [8.62, 4.49, 13.12], [8.88, 1.68, 13.68], [11.02, 5.15, 14.09], [11.01, 2.52, 14.69], [11.05, -0.05, 14.97], [8.84, 3.44, 15.56], [8.83, 0.84, 16.08], [11.11, 4.29, 16.54], [11.08, 1.72, 17.03], [8.83, 5.16, 17.55], [8.83, 2.58, 18.02], [13.36, 0.02, 18.51], [11.1, 3.44, 19.03], [11.09, 0.87, 19.51], [8.84, 4.32, 19.99], [8.84, 1.73, 20.5], [11.1, 5.18, 20.94], [11.12, 2.62, 21.44], [5.9, 3.14, 12.88]]}, "notes_on_the_results": {"doubts": ["For B as an interstitial, at the boundary: its route along [1-10] passes a form with an atom on another element's site, and such routes weren't sought systematically."]}, "run_times": ["search for forms and paths on the learned potential PET-MAD (145 atoms): 6,449 s on 16 vCPUs (AMD EPYC).", "r²SCAN relaxations of forms, paths and saddles in the DFT code, 16 runs (145 atoms): 10 to 334 s each on one H100.", "force constants on the learned potential PET-MAD, from which DFT's optimiser starts, 11 runs (145 atoms): 39 to 366 s each on 8 vCPUs (AMD EPYC, Intel Xeon).", "search for forms and paths on the learned potential PET-MAD, 16 runs (82 to 145 atoms): 2 to 2,143 s each on 8 vCPUs (AMD EPYC, Intel Xeon).", "r²SCAN single point, with a search for lower electronic states, in the DFT code, 20 runs (145 to 433 atoms): 26 to 69 s each on one H100.", "PBEsol stresses of the perfect crystal, for its lattice, in the DFT code (3 atoms): 20 s on 16 vCPUs (AMD EPYC).", "PBEsol single point, with a search for lower electronic states, in the DFT code, 5 runs (145 to 433 atoms): 16 to 35 s each on one H100.", "RPBE stresses of the perfect crystal, for its lattice, in the DFT code (3 atoms): 19 s on 16 vCPUs (AMD EPYC).", "RPBE single point, with a search for lower electronic states, in the DFT code, 5 runs (145 to 433 atoms): 16 to 32 s each on one H100.", "r²SCAN single point, with a search for lower electronic states, in the DFT code (144 atoms): 28 s on one H200.", "PBEsol single point, with a search for lower electronic states, in the DFT code (144 atoms): 20 s on one H200.", "RPBE single point, with a search for lower electronic states, in the DFT code (144 atoms): 15 s on one H200.", "r²SCAN relaxations of forms, paths and saddles in the DFT code, 3 runs (82 atoms): 178 to 256 s each on 8 vCPUs (AMD EPYC, AMD EPYC 9755).", "r²SCAN single point, with a search for lower electronic states, in the DFT code, 5 runs (81 to 82 atoms): 230 to 514 s each on 8 vCPUs (AMD EPYC, AMD EPYC 9755, Intel Xeon).", "PBEsol single point, with a search for lower electronic states, in the DFT code, 4 runs (81 to 82 atoms): 78 to 122 s each on 8 vCPUs (AMD EPYC, AMD EPYC 9755).", "RPBE single point, with a search for lower electronic states, in the DFT code, 4 runs (81 to 82 atoms): 99 to 152 s each on 8 vCPUs (AMD EPYC, AMD EPYC 9755, Intel Xeon 6975P-C).", "r²SCAN relaxation (82 atoms): 219 s on 8 vCPUs (Intel Xeon).", "rev-vdW-DF2 stresses of the perfect crystal, for its lattice, in the DFT code (3 atoms): 36 s on 16 vCPUs (Intel Xeon).", "rev-vdW-DF2 single point, with a search for lower electronic states, in the DFT code, 2 runs (81 to 82 atoms): 112 to 179 s each on 8 vCPUs (AMD EPYC, Intel Xeon).", "r²SCAN relaxation (433 atoms): 22 s on one H100.", "rev-vdW-DF2 single point, with a search for lower electronic states, in the DFT code, 2 runs (432 to 433 atoms): 22 to 34 s each on one H100."]}